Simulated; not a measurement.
{"formula": "Rb3PbIn3O8", "space_group": "R-3m", "property": "effective masses", "method": {"name": "r²SCAN without spin–orbit coupling or phonons, as the bare bands' conductivity masses, averaged over each edge's carriers at 300 K", "program": "The DFT code and BoltzTraP2 26.3.1", "known_error": "We have no test on bands as narrow as its holes', whose masses depend strongly on the functional, and whose real carriers often hop as small polarons, while in our tests the electrons' masses of 12 semiconductors were 8% off HSE06's."}, "notes": ["A carrier's mass is the harmonic mean over directions.", "The distance to the next band is the least at one k-point, among the states within 0.1 eV of the edge.", "Coordinates of k are in the reciprocal axes of the conventional cell.", "The remaining notes are on the crystal's structure and ground state.", "The gap of an oxide of Zn, Cd, In or tetravalent Sn in r²SCAN is often half the real one."], "structure": {"cell": {"a": 6.637, "c": 19.614}, "sites": [["Rb", "9d", 0.5, 0, 0.5], ["In", "9e", 0.5, 0, 0], ["Pb", "3a", 0, 0, 0], ["O", "6c", 0, 0, 0.2771], ["O", "18h", 0.1653, 0.8347, 0.0571]], "relaxed_in": "r²SCAN", "starting_structure": "a guess, made by putting other elements into a known structure and scaling its cell"}, "values": {"electron_mass_mₑ": 0.39, "electron_masses_by_direction_mₑ": {"in the ab plane": 0.34, "along c": 0.54}, "electron_density_of_states_mass_mₑ": 0.39, "effective_density_of_conduction_states_at_300_K_per_cm3": 6.1e+18, "conduction_bottom_at": "Γ", "distance_to_the_next_conduction_band_eV": 2.54, "hole_mass_mₑ": 4.4, "hole_masses_by_direction_mₑ": {"in the ab plane": 3.3, "along c": 13}, "hole_density_of_states_mass_mₑ": 7.7, "effective_density_of_valence_states_at_300_K_per_cm3": 5.4e+20, "valence_top_at": "zone-boundary point k = (0, 0, 1.5)", "distance_to_the_next_valence_band_eV": 0.0}, "ground_state": {"method": "r²SCAN", "program": "dft", "energy_above_hull_meV_per_atom": 2, "magnetic_order": "none"}, "notes_on_the_results": {"notes": ["Two bands meet at the valence top, to within 5 meV."]}, "run_times": {"this_property": ["r²SCAN single point with band energies, 2 runs (15 atoms, 50 k-points): 13 s (bands at 32 k-points) and 14 s (bands at 22 k-points) on 4 vCPUs (Intel Xeon).", "r²SCAN single point with band energies, 4 runs (15 atoms, 50 k-points): from 11 s to 23 s (both of those: bands at 320 k-points) on 16 vCPUs (Intel Xeon), summing to 68 s.", "BoltzTraP2, band interpolation and Boltzmann transport (15 atoms, 10 bands, 479 irreducible k-points): 28 s on 4 vCPUs (Intel Xeon).", "Together these used 22 vCPU-minutes."]}}